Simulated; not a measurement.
{"material": "amorphous Sb₂₂Ge₁₈S₆₀", "family": "chalcogenide glasses", "design": {"Ge": 18, "As": 0, "Sb": 22, "Si": 0, "Ga": 0, "chalcogens": {"S": 100}}, "nominal_atomic_percent": {"Sb": 22, "Ge": 18, "S": 60.0}, "method": "One small cell of this glass, which a learned potential quenched from the melt. r²SCAN-D3 in the DFT code relaxed the atoms without spin, in a cell whose volume the potential had set, and HSE06 was run on the result. A gap lies between a cell's highest filled and lowest empty levels at Γ. The gap without tail states leaves about four orbitals per hundred atoms out of each band. The formation energy is from the elements' crystals, with no correction. The quench is many orders of magnitude faster than any real melt's, and the glass has no hydrogen or pores, so a deposited film may be denser or lighter. This composition may crystallise or unmix when it is really melted. In tests r²SCAN-D3 lowered the potential's resting cells by 20 to 75 meV/atom, so the potential's structures are approximate.", "check_against_measurements": "None of these values has been checked against measurements.", "atoms_in_the_cell": {"Ge": 15, "S": 49, "Sb": 18}, "shows_crystalline_order": false, "formation_energy_ev_per_atom": -0.232, "r2scan_gap_ev": 1.442, "r2scan_gap_without_tail_states_ev": 2.082, "hse06_gap_ev": 1.902, "hse06_gap_without_tail_states_ev": 2.562, "relaxation": {"converged": true, "steps": 26, "energy_change_ev": -4.228, "largest_force_left_ev_per_angstrom": 0.057}, "structure_from_the_learned_potential": {"cubic_cell_side_angstrom": 13.224, "positions_angstrom": {"Ge": [[9.419, 6.637, 6.451], [8.962, 9.571, 4.618], [12.489, 3.003, 4.371], [12.098, 8.598, 5.636], [12.055, 12.94, 7.704], [5.588, 6.397, 10.572], [10.204, 12.804, 1.708], [7.607, 1.826, 0.878], [4.99, 8.493, 8.636], [0.671, 7.213, 0.264], [5.285, 11.148, 8.593], [0.594, 0.517, 2.788], [2.117, 6.864, 10.218], [4.353, 0.03, 10.983], [9.282, 3.411, 5.214]], "S": [[11.244, 6.591, 5.159], [8.561, 8.187, 2.94], [0.27, 5.092, 12.842], [6.528, 0.316, 2.149], [0.536, 1.006, 9.003], [9.721, 6.152, 8.615], [5.36, 12.53, 6.775], [4.26, 3.035, 2.711], [11.77, 11.664, 9.856], [2.319, 7.146, 1.759], [3.613, 5.431, 11.154], [5.731, 7.931, 0.924], [0.531, 11.474, 6.89], [5.258, 8.577, 10.92], [3.187, 11.651, 9.535], [3.405, 5.991, 4.68], [9.664, 10.825, 0.636], [0.731, 2.693, 2.169], [12.066, 8.131, 1.145], [5.289, 3.613, 6.314], [3.771, 10.958, 0.293], [0.444, 5.747, 9.256], [1.413, 8.405, 11.717], [2.582, 12.809, 3.275], [10.416, 3.311, 3.309], [5.925, 6.374, 8.375], [2.132, 2.555, 5.688], [6.513, 12.488, 10.055], [2.768, 7.966, 8.368], [1.769, 1.473, 12.304], [9.466, 1.042, 13.193], [7.274, 5.494, 11.671], [8.835, 12.619, 7.573], [7.763, 11.419, 4.326], [3.966, 1.845, 9.371], [12.547, 0.638, 4.589], [11.33, 3.329, 10.386], [12.723, 12.825, 1.021], [7.858, 3.879, 1.697], [7.768, 1.757, 5.106], [8.007, 5.234, 5.449], [10.298, 8.592, 11.289], [8.382, 8.632, 6.575], [4.919, 10.093, 3.454], [10.754, 3.104, 6.873], [11.815, 8.698, 7.916], [11.097, 10.282, 4.564], [0.997, 8.63, 4.984], [5.987, 2.308, 12.559]], "Sb": [[11.91, 5.642, 10.99], [2.53, 0.23, 7.761], [4.308, 1.037, 1.269], [3.082, 4.636, 6.693], [6.179, 7.638, 3.299], [12.776, 2.027, 0.016], [4.375, 1.851, 4.881], [9.963, 10.019, 9.332], [11.695, 10.0, 12.76], [5.917, 4.647, 0.355], [1.824, 2.868, 10.292], [0.448, 10.127, 8.942], [9.394, 3.723, 8.879], [1.144, 6.411, 3.847], [2.632, 10.353, 2.384], [6.862, 0.83, 8.01], [5.994, 10.382, 1.154], [9.364, 13.067, 5.209]]}}, "structure_relaxed_by_dft": {"cubic_cell_side_angstrom": 13.224, "positions_angstrom": {"Ge": [[9.627, 6.59, 6.58], [9.179, 9.398, 4.628], [12.636, 3.138, 4.521], [12.358, 8.582, 5.836], [12.149, 12.758, 7.744], [5.431, 6.346, 10.163], [9.966, 12.948, 2.055], [7.536, 1.93, 0.786], [4.884, 8.444, 7.995], [0.619, 6.782, 0.47], [5.431, 11.328, 8.639], [0.481, 0.597, 2.908], [1.902, 6.833, 10.148], [4.111, 0.175, 10.938], [9.408, 3.264, 5.305]], "S": [[11.533, 6.526, 5.452], [9.07, 7.8, 3.136], [0.385, 4.755, 12.586], [6.455, 0.409, 2.029], [0.368, 1.514, 8.261], [9.769, 6.204, 8.795], [5.323, 12.871, 6.792], [4.141, 3.161, 2.398], [12.285, 12.073, 10.0], [2.469, 6.726, 1.69], [3.486, 5.44, 10.923], [6.313, 7.555, 0.835], [0.795, 11.401, 6.985], [5.489, 8.533, 10.265], [3.166, 11.812, 9.431], [3.587, 6.02, 4.761], [9.555, 10.788, 1.407], [0.659, 2.775, 2.256], [12.132, 7.341, 1.544], [5.53, 3.487, 6.068], [4.083, 11.26, 13.153], [0.244, 5.702, 9.157], [1.033, 8.088, 11.807], [2.46, 12.844, 2.973], [10.533, 3.316, 3.436], [5.601, 6.082, 7.968], [2.386, 2.48, 5.515], [6.36, 12.94, 10.182], [2.466, 7.999, 8.339], [1.256, 1.239, 12.158], [9.384, 1.003, 0.061], [7.044, 5.337, 11.298], [8.789, 12.529, 7.833], [7.807, 11.163, 4.527], [3.634, 2.036, 9.265], [12.689, 0.71, 4.814], [11.055, 3.406, 10.591], [12.39, 13.033, 1.258], [7.793, 4.061, 1.45], [7.888, 1.575, 5.208], [8.185, 5.075, 5.787], [10.137, 9.07, 11.248], [8.575, 8.536, 6.632], [3.955, 9.689, 3.086], [10.815, 2.962, 7.015], [11.933, 8.858, 8.003], [11.269, 10.192, 4.683], [1.162, 8.619, 4.943], [5.916, 2.299, 12.458]], "Sb": [[11.868, 5.723, 11.014], [2.553, 0.347, 7.528], [4.296, 1.117, 0.969], [3.429, 4.555, 6.723], [6.634, 7.42, 3.273], [12.56, 2.237, 0.166], [4.539, 1.876, 4.488], [10.022, 11.486, 10.92], [11.337, 10.186, 13.073], [5.802, 4.803, 0.187], [1.406, 2.756, 10.175], [0.61, 10.045, 9.036], [9.343, 3.799, 8.859], [1.313, 6.366, 3.853], [2.401, 10.7, 1.464], [6.992, 0.988, 7.975], [6.026, 9.859, 1.817], [9.465, 12.81, 5.419]]}}, "run_times": ["a learned potential's quench at 0.5 K/ps in LAMMPS, 4 melts to a run, 4 runs (400 atoms): 8,030 to 8,087 s each on 4 vCPUs (Intel Xeon).", "a learned potential's quench of 6 small cells in LAMMPS (82 atoms): 236 s on 4 vCPUs (AMD EPYC).", "r²SCAN-D3 relaxation, 6 runs (80 to 82 atoms): 152 to 346 s each on 16 vCPUs (AMD EPYC, Intel Xeon).", "r²SCAN-D3 single point, 6 runs (80 to 82 atoms): 9 to 36 s each on 16 vCPUs (AMD EPYC, Intel Xeon).", "HSE06 single point, 6 runs (80 to 82 atoms): 72 to 149 s each on 16 vCPUs (AMD EPYC, Intel Xeon)."]}